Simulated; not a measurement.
{"reaction": "MoO2F2 + H → MoO2F + HF", "what": "Abstraction in the gas: H takes F from Mo.", "about": "One reaction of two uncharged molecules in the gas. The first is a precursor for atomic layer or chemical vapour deposition, a fragment of one or the product of its earlier exchanges, and the other a co-reactant, etchant, by-product or radical that it may meet. Such reactions run where doses overlap, and are only analogues of those on a surface. The reaction was listed by rule, so the same pair may react faster in another way, and its molecules may never have been made. Each is taken as a monomer, though some, such as BH3 and many of Al's, dimerise. Formulas show which atoms are joined, and no multiple bonds.", "method": {"program": "PySCF 2.15.1, in Gaussian basis sets with density fitting. Elements beyond Kr have scalar-relativistic core potentials, and lighter ones no relativity.", "search": "The learned potential OrbMol-v2 searched each molecule's shapes, conformers and spins. It sought the path from random guesses with the bonds half made, and by drawing the free molecules together, and followed each saddle down on both sides. Isomers of one complex are taken to interconvert freely.", "structures": "The lowest few forms of each molecule and the lowest path's saddles were relaxed in ωB97X-D3(BJ), in def2-TZVP with def2-SVP on C and H. So were that path's intermediates, and the reactants' complex and the deepest one where the potential binds them by over 34 kJ/mol, in one whole spin. That functional also gave the harmonic vibrations (by finite differences), the dipoles, the Mayer bond orders and the Hirshfeld charges, whose free atoms are spherical, spin-restricted Hartree–Fock ones.", "energies": "Single points on those structures in def2-TZVPD, with no counterpoise correction. ωB97M-V is the main method, and each molecule has the spin that is lowest in it. Open shells are unrestricted, and so is a singlet saddle, pair's complex or molecule with a partly filled d shell, where ωB97X-D3(BJ) finds that lower. Those states were tested for stability only in that functional, from which the others start. The d⁰ molecules of Cr, Ru and Os were tested too, unless a doubt says otherwise, but are taken as open shells only where all four functionals prefer that by 8 kJ/mol or more, since exact exchange favours it. Other singlet molecules are restricted and untested. r²SCAN has no exact exchange, and usually puts barriers too low. Spin–orbit coupling is left out, but for the levels of free O, OH and halogen atoms, which are from separate first-order PBE0 runs in our DFT code.", "CCSD(T)": "On restricted Hartree–Fock orbitals with a frozen core, in def2-TZVPP, plus MP2's change on going to def2-QZVPP. It isn't extrapolated to a complete basis. Transition metals' outer s and p shells, and the d shells of Ga to Br and In to I, are correlated in these valence bases with no counterpoise correction, which overbinds their saddles and complexes (by up to 26 kJ/mol, or 39%, in a few tests in MP2).", "thermal_terms": "Ideal gases at 1 bar, of rigid rotors with unscaled harmonic vibrations, each in one conformer. The entropy of modes under about 100 cm⁻¹ is damped by Grimme's formula. All the methods share these terms.", "rates": "Transition-state theory from the free reactants over each saddle, with Eckart's tunnelling. That is in series with their meeting, as hard spheres 5 Å across, and with the products' parting, by detailed balance with such a meeting (or for a single product, with its falling apart at kT/h). They're forward rates, in the limit of high pressure, with any complex in a steady state. An error of 10 kJ/mol changes one eightfold at 300 °C. The shared entropies' error can be tenfold too, and isn't in the spread."}, "known_errors": ["Against measurements on small molecules, ωB97M-V missed three of our five marks. Its reaction enthalpies are off by 7 kJ/mol on average (8%) in 27 cases with no transition metal, which passed, and by 20 (24%) in 14 with one, which missed. Its 16 rates of abstraction are off threefold on average, which passed. Its 12 other rates are off twentyfold, and their changes between like cases by 106%, which missed. The worst are its only two of transition metals: Ti(NMe2)4 with NH3 is ten million times too slow, for no known reason, and Fe(CO)4 with H2, which changes spin, 20,000 times too fast. Its 20 activation energies are off by 7 kJ/mol (42%), which missed. In that order CCSD(T), which lacks that Ti case, is off by 6%, 16%, elevenfold, eightfold and 21%. Four more cases have no calculated rate. Nearly all the rates are of silanes and germanes, and none is of Mo, W, Ru, Rh or Ir, nor of an exchange between centres, a silylation, an addition to an oxo or a transfer of O.", "In 47 random cases with a rate, most of them small, a separate search from other random starts gave one over ten times higher in 1 (2%), by 300,000 times, and over ten times lower in 2.", "DFT refines only the potential's lowest saddle for a stage, unless that fails. "], "molecules": {"MoO2F2": {"spin": "singlet", "reacting_bonds": ["Mo–F 1.84 Å, order 0.82"], "charges_e": ["Mo +1.10"], "dipole_D": 0.82, "symmetry_number": 2}, "H": {"spin": "doublet", "dipole_D": 0.0, "symmetry_number": 1}, "MoO2F": {"spin": "doublet", "charges_e": ["Mo +0.95"], "dipole_D": 2.05, "symmetry_number": 1}, "HF": {"spin": "singlet", "reacting_bonds": ["H–F 0.93 Å, order 0.97"], "dipole_D": 1.9, "symmetry_number": 1}}, "reaction_enthalpy_at_298_K_kJ_mol": {"ωB97M-V": -22.5, "PW6B95-D3(BJ)": -17.1, "PBE0-D3(BJ)": -11.2, "r²SCAN-D4": 10.8, "CCSD(T)": -25.7, "range": "36.5 kJ/mol, 209% of their mean size", "signs": "differ"}, "of_which_zero_point_kJ_mol": 15.6, "reaction_entropy_at_298_K_J_mol_K": 53.4, "ωB97M-V_reaction_free_energy_at_1_bar_kJ_mol": {"100 °C": -42.3, "200 °C": -47.2, "300 °C": -51.9, "400 °C": -56.3}, "paths": [{"whole_spin": "doublet", "tries": 264, "path": "The lowest found. A lower one may exist.", "stages": [{"saddle_between": "the reactants' complex and the products' complex, by descents in DFT", "imaginary_mode_cm-1": "718i", "enthalpy_over_the_free_reactants_at_298_K_kJ_mol": {"ωB97M-V": 55.3, "PW6B95-D3(BJ)": 51.0, "PBE0-D3(BJ)": 50.1, "r²SCAN-D4": 39.9, "CCSD(T)": 57.2, "range": "17.3 kJ/mol, 34% of their mean size", "signs": "agree"}, "of_which_zero_point_kJ_mol": 9.5, "entropy_at_298_K_J_mol_K": -92.9, "parting": ["Mo–F 2.04 Å, order 0.47"], "forming": ["H–F 1.38 Å, order 0.30"], "other_bonds_between_the_two": ["Mo–H 1.88 Å, order 0.51"], "charge_on_the_first_reactants_atoms_e": -0.09, "spin_on_them": 0.69, "structure_Å": "Mo 0.00 0.00 0.00; F -1.07 1.12 1.01; F -1.61 -0.42 -1.19; O 1.27 0.85 -0.66; O 0.62 -1.21 0.95; H -0.42 -1.05 -1.51"}], "lowest_complexes_found": [{"what": "the products' complex", "enthalpy_over_the_free_reactants_at_298_K_kJ_mol": {"ωB97M-V": -72.3, "PW6B95-D3(BJ)": -62.8, "PBE0-D3(BJ)": -56.2, "r²SCAN-D4": -38.2, "range": "34.1 kJ/mol, 59% of their mean size", "signs": "agree"}, "entropy_at_298_K_J_mol_K": -80.9, "parting": ["Mo–F 2.23 Å, order 0.28"], "forming": ["H–F 0.98 Å, order 0.79"], "other_bonds_between_the_two": ["F–H 1.55 Å, order 0.14"], "charge_on_the_first_reactants_atoms_e": -0.2, "spin_on_them": 0.99}, {"what": "the reactants' complex", "enthalpy_over_the_free_reactants_at_298_K_kJ_mol": {"ωB97M-V": 1.7, "PW6B95-D3(BJ)": -0.6, "PBE0-D3(BJ)": -0.8, "r²SCAN-D4": -1.4, "range": "3.1 kJ/mol, of values near zero", "signs": "too near zero to tell"}, "entropy_at_298_K_J_mol_K": -58.8, "parting": ["Mo–F 1.84 Å, order 0.82"], "forming": ["H–F 3.38 Å, order 0.00"], "charge_on_the_first_reactants_atoms_e": -0.03, "spin_on_them": 0.04}]}], "rates": {"°C": [100, 200, 300, 400], "log10_rate_constant_cm3_per_molecule_and_s": {"ωB97M-V": [-18.9, -17.1, -16.0, -15.2], "PW6B95-D3(BJ)": [-18.3, -16.7, -15.6, -14.8], "PBE0-D3(BJ)": [-18.1, -16.6, -15.5, -14.8], "r²SCAN-D4": [-16.7, -15.4, -14.6, -14.0], "CCSD(T)": [-19.1, -17.4, -16.2, -15.3], "range": [2.4, 2.0, 1.6, 1.3]}, "ωB97M-V_log10_chance_per_collision": [-10.2, -8.5, -7.4, -6.6], "ωB97M-V_limited_at_300_°C_by": "a saddle", "ωB97M-V_tunnelling_factor_at_the_highest_saddle": [1.4, 1.2, 1.2, 1.1]}, "run_times": ["search over shapes, conformers and spins, with the learned potential OrbMol-v2, 3 runs (2 to 5 atoms): 12 to 15 s each on 4 vCPUs (AMD EPYC).", "ωB97X-D3(BJ) relaxations and vibrations, and single points in four functionals, in PySCF (5 atoms): 117 s on 8 vCPUs (AMD EPYC).", "ωB97X-D3(BJ) relaxations and vibrations, and single points in four functionals, in PySCF, 2 runs (1 to 2 atoms): 3 to 10 s each on 4 vCPUs (AMD EPYC).", "ωB97X-D3(BJ) relaxations and vibrations, and single points in four functionals, in PySCF (4 atoms): 247 s on 16 vCPUs (Intel Xeon).", "search for a reaction's path, with the learned potential OrbMol-v2, 2 runs (6 atoms): 93 to 203 s each on 16 vCPUs (Intel Xeon).", "ωB97X-D3(BJ) saddle search and vibrations, and single points in four functionals, in PySCF (6 atoms): 707 s on 8 vCPUs (AMD EPYC).", "ωB97X-D3(BJ) relaxation of a complex, its vibrations, and single points in four functionals, in PySCF, 2 runs (6 atoms): 255 to 615 s each on 8 vCPUs (AMD EPYC).", "CCSD(T) in a triple-zeta basis, and MP2 in that and a quadruple-zeta one, in PySCF (6 atoms): 1,486 s on 16 vCPUs (AMD EPYC).", "CCSD(T) in a triple-zeta basis, and MP2 in that and a quadruple-zeta one, in PySCF, 2 runs (4 to 5 atoms): 209 to 348 s each on 8 vCPUs (AMD EPYC).", "CCSD(T) in a triple-zeta basis, and MP2 in that and a quadruple-zeta one, in PySCF, 2 runs (1 to 2 atoms): 2 to 4 s each on 4 vCPUs (AMD EPYC)."]}